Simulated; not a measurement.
{"formula": "Sr2CuIn8", "space_group": "P4/mmm", "property": "orbital make-up of the electronic states", "method": {"name": "r²SCAN, with Löwdin's projections of the states", "program": "our DFT code", "known_error": "In our tests on 61 crystals, our DFT code and VASP agreed within 0.05 eV on a centre and 1 point on a share nine times in ten, but another choice of orbitals often changes a share by 10 to 60% of itself, and typically moves a centre by 0.1 eV, or by 0.3 for an early metal's d and 0.7 for a metal's p."}, "notes": ["Our DFT code projects the states on free atoms' orbitals, made orthogonal by Löwdin's method, and our own script averages over energy, so counts and shares are approximate.", "A shell's centre is the mean energy of the middle 80% of its filled states, over all its element's atoms, and its marks are the means around their 10% and 90% points. Its count includes its share of the bonds, so a formally empty shell has one too.", "Energies are from the Fermi level, and states are counted down to −12 eV, or −17 for In 5s and In 5p. A shell may have gaps between its marks, so its centre is a mean and needn't be a level. Weight in a distant band can pull a mark far out, and the centre too.", "Densities of states are of both spins, and are converged to about 5%, except beside narrow peaks and in dips. Those at the Fermi level are averaged over about 0.1 eV, so beside a steep edge they take in its tail.", "The rest of the states lies in shells that aren't named, such as most elements' outer s, or in no orbital, as between the atoms. Most metals' empty p shells aren't projected on, so their neighbours' counts and shares take in part of that weight.", "The empty d shell of Sr is projected on for the shares, and not for the counts.", "The d shell of Sr is wide enough to take in part of the neighbours' states, so its weight at the Fermi level can be too high.", "These states are calculated without spin–orbit coupling, which would split In 5p."], "values": {"filled_shells": {"Cu 3d": {"electrons_per_atom": 9.7, "centre_eV": -3.36, "lower_mark_eV": -4.0, "upper_mark_eV": -2.7}, "In 5s": {"electrons_per_atom": 1.3, "centre_eV": -5.13, "lower_mark_eV": -7.9, "upper_mark_eV": -1.7}, "In 5p": {"electrons_per_atom": 2.1, "centre_eV": -2.66, "lower_mark_eV": -6.7, "upper_mark_eV": -0.5}}, "states_at_the_fermi_level_per_eV_per_atom": 0.52, "mean_states_per_eV_per_atom_in_ranges_from_the_fermi_level": {"−1.5 to 0 eV": 0.46, "−0.3 to 0 eV": 0.45, "0 to 0.3 eV": 0.42, "0 to 1.5 eV": 0.41}, "shares_at_the_fermi_level_percent": {"In 5p": 60, "Sr 4d": 19, "In 5s": 14, "Cu 3d": 3, "the rest": 3}, "states_at_the_fermi_level_per_eV_per_atom_of_its_element": {"Sr 4d": 0.55, "Cu 3d": 0.15, "In 5s": 0.1, "In 5p": 0.43}}, "structure": {"cell": {"a": 4.788, "c": 12.459}, "sites": [["Sr", "2g", 0, 0, 0.3063], ["Cu", "1a", 0, 0, 0], ["In", "2e", 0, 0.5, 0.5], ["In", "2h", 0.5, 0.5, 0.2966], ["In", "4i", 0, 0.5, 0.1189]], "relaxed_in": "r²SCAN", "starting_structure": "a guess, made by putting other elements into a known structure and scaling its cell"}, "ground_state": {"method": "r²SCAN", "program": "our DFT code", "energy_above_hull_meV_per_atom": 79, "magnetic_order": "none"}, "notes_on_the_results": {"notes": ["Within 1.5 eV of the Fermi level the density of states, per eV and atom and averaged over about 0.1 eV, is highest (0.53) at −1.25 eV. Within 1.5 eV of the Fermi level it is lowest (0.32) at +1.25 eV."]}, "run_times": {"this_property": ["Our DFT code, r²SCAN single point with density of states, 2 runs (11 atoms, 192 k-points, 1,176-point k-mesh for the density of states): 25 to 31 s each on 16 vCPUs (AMD EPYC).", "Of these, the runs added for the analysis of the shells (methods run: r²SCAN) used 6.7 vCPU-minutes.", "Of these, the runs added for the analysis of the Fermi level (methods run: r²SCAN) used 8.3 vCPU-minutes.", "A calculation may also rest on runs that weren't added for it."]}}